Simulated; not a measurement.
{"formula": "TlAsOF4", "space_group": "P2_1/c", "property": "Bader charges", "method": {"name": "r²SCAN, with Bader's analysis of the density", "program": "our DFT code", "known_error": "In our tests on over 100 crystals, our DFT code's and VASP's mean charges of an element differed by 0.01 e in the median, and by about 0.3 e at most, in perchlorates, where our DFT code's match a calculation with all the electrons."}, "notes": ["A Bader charge is not an oxidation state: in a salt it's usually smaller, and in an alloy it also counts how the atoms share the space.", "Our own script averages the atoms' charges, and gives any maximum of the density on a bond between two like atoms of a non-metal or metalloid to those atoms.", "The values leave out spin–orbit coupling.", "The remaining notes are on the crystal's structure and ground state.", "The gap of a halide in r²SCAN is typically 25 to 35% too narrow, by our tests."], "structure": {"cell": {"a": 5.171, "b": 5.997, "c": 14.779, "beta": 107.79}, "sites": [["Tl", "4e", 0.1604, 0.1373, 0.1478], ["As", "4e", 0.4891, 0.1192, 0.4221], ["O", "4e", 0.3062, 0.1005, 0.5075], ["F", "4e", 0.2726, 0.5754, 0.8432], ["F", "4e", 0.2797, 0.17, 0.8561], ["F", "4e", 0.2928, 0.6659, 0.5154], ["F", "4e", 0.3187, 0.62, 0.1577]], "relaxed_in": "r²SCAN", "starting_structure": "a guess, made by putting other elements into another crystal's structure, and relaxing or resizing it with learned potentials"}, "values": {"mean_charges_e": {"Tl": 0.94, "As": 3.1, "O": -1.17, "F": -0.72}, "mean_basin_volumes_Å3": {"Tl": 29.5, "As": 5.4, "O": 14.2, "F": 14.9}}, "ground_state": {"method": "r²SCAN", "program": "our DFT code", "energy_above_hull_meV_per_atom": 0, "magnetic_order": "none"}, "run_times": {"this_property": ["Our DFT code, r²SCAN single point with Bader charges (28 atoms, 100 k-points): 29 s on 16 vCPUs (Intel Xeon)."]}}